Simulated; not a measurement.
{"property": "how strain changes a point defect's energies", "host": "In0.5Ga0.5As ordered in (001) planes", "formula": "InGaAs2", "defect": "a vacancy of In", "symbol": "v_In", "method": "Plane-wave PAW DFT, in a supercell of 256 sites with one k-point away from Γ, Gaussian smearing of 0.01 eV and no symmetry, at 0 K and without vibrations, dispersion or spin–orbit coupling. Each charge starts from its own lowest site, structure and spin, which a search of many sites, rebonded shapes and random moves had found in r²SCAN and HSE06, without strain and with an older build. Other low shapes or spins were tried again here, and any that came lower was taken. HSE06 relaxed the atoms to 0.005 eV/Å without strain, and to 0.01 at each strain of the series. DD-r²SCAN, r²SCAN and HSEsol each moved the atoms again, without strain. Each method has its own lattice and elastic constants, and its cutoff's middle is 390 eV in HSE06, 450 eV in DD-r²SCAN, 450 eV in r²SCAN and 570 eV in HSEsol. DD-r²SCAN is a dielectric-dependent global hybrid on r²SCAN, whose 8.0% of exact exchange is the inverse of r²SCAN's optical permittivity. Each relaxed cell was searched for lower electronic states, with an open shell's net spin held. A strained one starts from the unstrained structure and magnetic order, so another form may come lower under strain. Dipoles come from the stress less the perfect supercell's, averaged over the defect's own symmetry. Charged formation energies have Kumagai and Oba's correction, with r²SCAN's static permittivity and its slope in the strain. Their dipoles take the band edge's own slope, in place of the program's estimated offset.", "known_error": "Against measurements, and as a share of their mean size, HSE06 missed the volumes of 12 dopants in Si, Ge, GaAs and diamond by 20% on average, the pressure shifts of 16 levels in Si, Ge, GaAs and InP by 19%, and the traceless dipoles of 6 defects in Si and diamond by 26%, with every clear sign right. Most of those levels' shifts are largely the band's own. No other host was checked, and so no oxide or nitride.", "definitions": "Strain and stress are positive in tension. The conventional cell's a lies along x and its b in the plane of x and y, and tensors are listed as xx, yy, zz, yz, xz and xy. The elastic dipole is minus the formation energy's slope in the strain, with the atoms' chemical potentials fixed. The relaxation volume is that energy's slope in the pressure, where 1 Å³ is 6.24 meV/GPa. It's the crystal's change of volume at a fixed number of sites. An atom's listed neighbours are only its nearest, and may leave out bonds that are over about a tenth longer. So these volumes and the series leave out the new site that a vacancy's atom may take elsewhere, which its formation volume and enthalpy would include. This ordered cell's [1 0 0] is zinc blende's [1 1 0]. A charged defect's values depend on where its electrons go, and have the Fermi level tied to the valence band's top unless they name the conduction band. Where a strain splits either edge, dipoles and slopes take its mean, while the series takes the highest valence state and the lowest conduction one. Under biaxial strain the crystal is a film on the named plane with a free face, and under uniaxial stress a bar along the named direction with free sides, both by linear elasticity. Slopes are for the printed orientation under each equivalent plane or direction. The series takes at each sign the one that lowers the energy most, as if the defect could turn. Each charge is oriented and turned by itself, so the difference of two charges' printed slopes needn't be a level's. The values hold only for the printed form and its copies under the host's symmetry. Any form on an unlike site or along an unlike bond wasn't strained, though it can lie close in energy and have slopes of the other sign.", "notes": ["r²SCAN has no value for the charge 0, since its spin was shared out differently.", "HSEsol has no value for the charge 0, since an atom moved 0.55 Å from HSE06's structure.", "In HSE06 a first series tipped the charge 0 into a form that is 0.01 eV lower even without strain, and all its values are for that form.", "At a biaxial strain of -2% in HSE06, the charge 0 may have changed its form, as an atom moved 0.60 Å and its spin moved.", "At a biaxial strain of -1% in HSE06, the charge 0 may have changed its form, as an atom moved 0.58 Å, its spin moved and its energy is 63 meV lower than the stresses account for.", "At a biaxial strain of +2% in HSE06, the charge -1 may have changed its form, as an atom moved 0.34 Å, its spin moved and its energy is 38 meV lower than the stresses account for.", "At a biaxial strain of +1% in HSE06, the charge -2 may have changed its form, as an atom moved 0.29 Å and its spin moved.", "At a biaxial strain of +2% in HSE06, the charge -2 may have changed its form, as an atom moved 0.36 Å and its spin moved."], "host_crystal": {"space_group": "P-4m2", "a_b_c_Å": {"HSE06": [4.16, 4.16, 5.926], "DD-r²SCAN": [4.144, 4.144, 5.91], "r²SCAN": [4.153, 4.153, 5.922], "HSEsol": [4.119, 4.119, 5.868]}, "volume_per_atom_Å3": {"HSE06": 25.64, "DD-r²SCAN": 25.38, "r²SCAN": 25.54, "HSEsol": 24.89}, "bulk_modulus_GPa": {"HSE06": 64, "DD-r²SCAN": 66, "r²SCAN": 64, "HSEsol": 69}, "elastic_constants_in_HSE06_GPa": {"C11": 119, "C12": 24, "C13": 47, "C33": 100, "C44": 47, "C66": 25}, "band_gap_eV": {"HSE06": 0.61, "DD-r²SCAN": 0.67, "r²SCAN": 0.3, "HSEsol": 0.69}, "gap_under_pressure_meV_per_GPa": {"HSE06": 103.9, "DD-r²SCAN": 99.5, "r²SCAN": 96.0, "HSEsol": 95.5}, "dipole_to_add_per_unit_charge_for_the_conduction_band_in_HSE06_eV": [5.9, 5.9, 8.3, 0.0, 0.0, 0.0]}, "states": [{"charge": 0, "net_spin_μB": 1, "structure_in_HSE06": {"point_group_within_0.04_Å": "mm2", "in_words": "A site of In, which in the perfect crystal has 4 neighbours at a mean 2.62 Å, is empty, with 2 As at 2.29 Å and 2 As at 2.57 to 2.60 Å from its middle. The host's other largest moves are As by 0.36 Å and As by 0.36 Å. The largest moments, in μB, are -0.55 on As, 0.53 on As, 0.28 on As and 0.27 on As.", "nearest_atoms_Å": ["As 1.73 0.00 -1.51", "As -1.73 0.00 -1.50", "As 0.00 1.99 1.62", "As 0.00 -2.02 1.64"]}, "elastic_dipole_eV": {"HSE06": [-9.2, -8.3, -2.8, 0.0, 0.0, 0.0], "DD-r²SCAN": [-9.8, -10.3, -3.7, 0.0, 0.0, 0.0]}, "relaxation_volume_Å3": {"HSE06": -17.2, "DD-r²SCAN": -19.5}, "slopes_of_the_formation_energy": {"meV_per_%_of_biaxial_strain": {"(0 0 1)": {"HSE06": 149, "DD-r²SCAN": 165}}, "meV_per_%_of_strain_under_uniaxial_stress": {"[1 0 0]": {"HSE06": 77, "DD-r²SCAN": 78}, "[0 1 0]": {"HSE06": 68, "DD-r²SCAN": 83}}}}, {"charge": -1, "net_spin_μB": 2, "structure_in_HSE06": {"point_group_within_0.04_Å": "-42m", "in_words": "A site of In, which in the perfect crystal has 4 neighbours at a mean 2.62 Å, is empty, with 4 As at 2.31 to 2.32 Å from its middle. The host's other largest moves are As by 0.36 Å, As by 0.36 Å, As by 0.35 Å and As by 0.35 Å. The largest moments, in μB, are 0.28 on As, 0.28 on As, 0.27 on As and 0.27 on As.", "nearest_atoms_Å": ["As -1.73 0.00 -1.54", "As 1.73 0.00 -1.54", "As 0.00 1.73 1.53", "As 0.00 -1.73 1.53"]}, "elastic_dipole_eV": {"HSE06": [-14.2, -14.2, -3.0, 0.0, 0.0, 0.0], "DD-r²SCAN": [-14.3, -14.3, -3.2, 0.0, 0.0, 0.0], "r²SCAN": [-14.0, -14.0, -3.5, 0.0, 0.0, 0.0], "HSEsol": [-16.0, -16.0, -4.5, 0.0, 0.0, 0.0]}, "relaxation_volume_Å3": {"HSE06": -26.6, "DD-r²SCAN": -26.2, "r²SCAN": -26.8, "HSEsol": -28.5}, "relaxation_volume_with_the_Fermi_level_at_the_conduction_band_Å3": {"HSE06": -43.2, "DD-r²SCAN": -42.1, "r²SCAN": -42.2, "HSEsol": -43.8}, "slopes_of_the_formation_energy": {"meV_per_%_of_biaxial_strain": {"(0 0 1)": {"HSE06": 255, "DD-r²SCAN": 256, "r²SCAN": 246, "HSEsol": 276}}, "meV_per_%_of_strain_under_uniaxial_stress": {"[1 0 0], [0 1 0]": {"HSE06": 125, "DD-r²SCAN": 126, "r²SCAN": 121, "HSEsol": 135}}}}, {"charge": -2, "net_spin_μB": 1, "structure_in_HSE06": {"point_group_within_0.04_Å": "mm2", "in_words": "A site of In, which in the perfect crystal has 4 neighbours at a mean 2.62 Å, is empty, with 4 As at 2.25 to 2.31 Å from its middle. The host's other largest moves are As by 0.37 Å, As by 0.37 Å, As by 0.37 Å and As by 0.36 Å. The largest moments, in μB, are 0.28 on As and 0.25 on As.", "nearest_atoms_Å": ["As -1.75 0.00 -1.43", "As 1.75 0.00 -1.43", "As 0.00 1.71 1.51", "As 0.00 -1.73 1.52"]}, "elastic_dipole_eV": {"HSE06": [-9.7, -17.8, -3.2, 0.0, 0.0, 0.0], "DD-r²SCAN": [-9.8, -18.0, -3.4, 0.0, 0.0, 0.0], "r²SCAN": [-9.9, -17.6, -3.7, 0.0, 0.0, 0.0], "HSEsol": [-11.3, -19.9, -4.8, 0.0, 0.0, 0.0]}, "relaxation_volume_Å3": {"HSE06": -26.1, "DD-r²SCAN": -25.6, "r²SCAN": -26.5, "HSEsol": -28.1}, "relaxation_volume_with_the_Fermi_level_at_the_conduction_band_Å3": {"HSE06": -59.4, "DD-r²SCAN": -57.5, "r²SCAN": -57.2, "HSEsol": -58.7}, "slopes_of_the_formation_energy": {"meV_per_%_of_biaxial_strain": {"(0 0 1)": {"HSE06": 245, "DD-r²SCAN": 246, "r²SCAN": 239, "HSEsol": 265}}, "meV_per_%_of_strain_under_uniaxial_stress": {"[1 0 0]": {"HSE06": 78, "DD-r²SCAN": 79, "r²SCAN": 79, "HSEsol": 86}, "[0 1 0]": {"HSE06": 161, "DD-r²SCAN": 162, "r²SCAN": 157, "HSEsol": 173}}}}], "levels": [{"transition": "(0/-1)", "above_the_valence_band_eV": {"HSE06": 0.09, "DD-r²SCAN": 0.07}, "growth_of_its_distance_from_the_valence_band_meV_per_GPa": {"HSE06": -58, "DD-r²SCAN": -42}, "growth_of_its_distance_from_the_conduction_band_meV_per_GPa": {"HSE06": 162, "DD-r²SCAN": 142}}, {"transition": "(-1/-2)", "notes": ["In r²SCAN it lies outside the gap."], "above_the_valence_band_eV": {"HSE06": 0.46, "DD-r²SCAN": 0.48, "r²SCAN": 0.33, "HSEsol": 0.44}, "growth_of_its_distance_from_the_valence_band_meV_per_GPa": {"HSE06": 3, "DD-r²SCAN": 4, "r²SCAN": 2, "HSEsol": 3}, "growth_of_its_distance_from_the_conduction_band_meV_per_GPa": {"HSE06": 101, "DD-r²SCAN": 96, "r²SCAN": 94, "HSEsol": 93}}], "agreement_of_the_methods": "Each of the defect's volumes and slopes has 2 to 4 methods. Of the 16 that aren't close to zero, they agree on every sign, and their range is a median 10% of the largest size. They agree on the order of the charges' volumes.", "series_in_HSE06": {"hydrostatic_pressure": {"volume_change_%": [-1.5, 0.0, 1.5], "pressure_GPa": [1.0, 0.0, -0.92], "band_gap_eV": [0.708, 0.608, 0.509], "charge_0": {"change_in_formation_energy_meV": [-121, 0, 89], "mean_distance_from_an_empty_site_of_In_to_its_neighbours_Å": [2.351, 2.439, 2.504]}, "charge_-1": {"change_in_formation_energy_meV": [-172, 0, 148], "mean_distance_from_an_empty_site_of_In_to_its_neighbours_Å": [2.268, 2.312, 2.358]}, "charge_-2": {"change_in_formation_energy_meV": [-170, 0, 147], "mean_distance_from_an_empty_site_of_In_to_its_neighbours_Å": [2.234, 2.276, 2.318]}, "(0/-1)_above_the_valence_band_eV": [0.041, 0.092, 0.151], "(-1/-2)_above_the_valence_band_eV": [0.463, 0.461, 0.46]}, "biaxial_strain_on_(0 0 1)": {"strain_%": [-2.0, -1.0, 0.0, 1.0, 2.0], "stress_GPa": [-2.12, -1.02, 0.0, 0.96, 1.85], "volume_change_per_unit_strain": 1.05, "band_gap_eV": [0.675, 0.645, 0.608, 0.566, 0.484], "rise_of_the_valence_top_beyond_its_mean_slope_meV": [7, 2, 0, 1, 41], "what_spin–orbit_coupling_would_add_to_that_rise_meV": [1, 0, 0, 0, -10], "charge_0": {"change_in_formation_energy_meV": [-668, -308, 0, 127, 217], "mean_distance_from_an_empty_site_of_In_to_its_neighbours_Å": [2.222, 2.237, 2.439, 2.483, 2.521]}, "charge_-1": {"change_in_formation_energy_meV": [-586, -274, 0, 237, 343], "mean_distance_from_an_empty_site_of_In_to_its_neighbours_Å": [2.261, 2.285, 2.312, 2.343, 2.418]}, "charge_-2": {"change_in_formation_energy_meV": [-557, -262, 0, 206, 300], "mean_distance_from_an_empty_site_of_In_to_its_neighbours_Å": [2.236, 2.254, 2.276, 2.336, 2.37]}, "(0/-1)_above_the_valence_band_eV": [0.174, 0.126, 0.092, 0.202, 0.218], "(-1/-2)_above_the_valence_band_eV": [0.49, 0.473, 0.461, 0.431, 0.418]}, "uniaxial_stress_along_[1 0 0]_unless_another_is_named": {"strain_%": [-1.0, 0.0, 1.0], "stress_GPa": [-0.99, 0.0, 0.95], "volume_change_per_unit_strain": 0.52, "band_gap_eV": [0.587, 0.608, 0.552], "rise_of_the_valence_top_beyond_its_mean_slope_meV": [39, 0, 36], "what_spin–orbit_coupling_would_add_to_that_rise_meV": [-29, 0, -25], "charge_0": {"direction": ["[1 0 0]", null, "[0 1 0]"], "change_in_formation_energy_meV": [-84, 0, 56], "mean_distance_from_an_empty_site_of_In_to_its_neighbours_Å": [2.425, 2.439, 2.468]}, "charge_-1": {"change_in_formation_energy_meV": [-171, 0, 82], "mean_distance_from_an_empty_site_of_In_to_its_neighbours_Å": [2.299, 2.312, 2.327]}, "charge_-2": {"direction": ["[0 1 0]", null, "[1 0 0]"], "change_in_formation_energy_meV": [-248, 0, 4], "mean_distance_from_an_empty_site_of_In_to_its_neighbours_Å": [2.263, 2.276, 2.287]}, "(0/-1)_above_the_valence_band_eV": [0.004, 0.092, 0.118], "(-1/-2)_above_the_valence_band_eV": [0.384, 0.461, 0.383]}}, "run_times": ["r²SCAN relaxation and search for lower states of the perfect supercell, in the DFT code (256 atoms): 312 s on 32 vCPUs (AMD EPYC).", "r²SCAN relaxation, in the DFT code, 6 runs (255 atoms): 298 to 444 s each on 32 vCPUs (AMD EPYC, Intel Xeon).", "HSE06 relaxation and search for lower states of the perfect supercell, in the DFT code (256 atoms): 104 s on one H200.", "HSE06 relaxation and search for lower states, in the DFT code, 6 runs (255 atoms): 123 to 195 s each on one H200.", "HSE06 relaxations and searches for lower states under strain of the perfect supercell, in the DFT code, 4 runs (256 atoms): 194 to 353 s each on one H200.", "HSE06 relaxations and searches for lower states under strain, in the DFT code, 4 runs (255 atoms): 850 to 939 s each on one H200.", "DD-r²SCAN relaxation and search for lower states of the perfect supercell, in the DFT code (256 atoms): 133 s on one H200.", "DD-r²SCAN relaxation and search for lower states, in the DFT code, 2 runs (255 atoms): 142 to 335 s each on one H200.", "DD-r²SCAN relaxation and search for lower states, in the DFT code (255 atoms): 190 s on one H100.", "r²SCAN relaxation and search for lower states, in the DFT code, 3 runs (255 atoms): 686 to 1,918 s each on 32 vCPUs (AMD EPYC).", "HSEsol relaxation and search for lower states of the perfect supercell, in the DFT code (256 atoms): 194 s on one H100.", "HSEsol relaxation and search for lower states, in the DFT code (255 atoms): 439 s on one H100.", "HSEsol relaxation and search for lower states, in the DFT code, 2 runs (255 atoms): 224 to 237 s each on one H200."]}